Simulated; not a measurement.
{"material": "I-43d Y₂C₃(100) on P4₂/nmc HfO₂(001)", "family": "metals on semiconductors and insulators", "design": {"substrate": "HfO2 P4_2/nmc", "film": "Y2C3", "fit": 1}, "method": "One abrupt interface between two stoichiometric slabs in vacuum, at 0 K, with the film strained to the substrate. Each crystal was relaxed beforehand in r²SCAN+rVV10 in VASP. The learned potential PET-MAD ranked its faces and endings, and with D3 chose the arrangement, and but for a ferromagnet set the film's thinning and inner displacements and each slab's far face, which DFT holds as they are. r²SCAN+rVV10 in our DFT code (PAW, 480 eV, dipole correction) relaxed up to 6 Å on each side of the interface, and the same atoms of each slab alone, for up to three pairs of endings. The values are those of the pair with the highest work of separation less what its two cuts cost in the potential. Band edges are those of the unstrained bulk crystals in HSE06, plus any spin–orbit shift from r²SCAN in VASP, lined up by the atoms' potentials in each slab's middle, and followed to the interface along any field there.", "check_against_measurements": {"summary": "The barriers were compared with published measurements on 249 pairs, whatever face was measured and with a pair's two barriers related by its measured gap, and were 0.45 eV off for electrons and 0.53 for holes (root mean square), with the largest misses on wide gaps. Their differences between two substrates under one metal beat predicting none, though for electrons only narrowly without the gaps of over 5 eV, but those between two metals on one substrate didn't: they were 0.44 eV off against 0.38, though 70% of those measured at 0.2 eV or more had the right sign. The works were compared with those of 62 pairs, mostly from liquid drops on ceramics or glass and then raised by 28% (the median by which the solid metals' calculated surface energies exceed their liquids' measured surface tensions), and were 0.76 J/m² too high on average, most of all on nitrides, SiC and diamond, and their differences were worse than predicting none (1.04 against 0.54 J/m²). The dipole is unchecked. Where two metals' barriers were calculated to differ by 0.65 eV or more, the measured difference was typically a third of that, so a ranking of metals is the calculation's, and may not hold in real contacts. The 25 electron barriers that were calculated at 0.6 eV or less, with 1.5 eV or more for holes, were 0.5 eV too low on average. About a fifth of the library was added after this comparison: most of its magnets, ordered alloys and semimetals, every crystal of over 24 atoms, and those with Pr, Nd or a noble gas. Eleven electron barriers with those metals, seven of them Cr's, were then 0.77 eV off, or 0.43 without Cr on BN, which was 2.2 eV too low. Three more were stopped unfinished.", "properties": {"electron barrier": {"bar": "missed, with an error in a change of substrate of 0.63 eV, against a bar of 0.40 and 1.31 for predicting no change", "least_change_taken_as_resolved": "0.65 eV"}, "hole barrier": {"bar": "missed, with an error in a change of substrate of 0.80 eV, against a bar of 0.40 and 1.71 for predicting no change", "least_change_taken_as_resolved": "0.8 eV"}}, "failed": {"a barrier's change between two metals on one substrate": "an error of 0.44 eV, against a bar of 0.40 and 0.38 for predicting no change", "work of separation": "an error in a change of 1.04 J/m², against a bar of 0.45 and 0.54 for predicting no change"}}, "warnings": ["Nothing tests whether the two crystals would react, or whether this interface could be grown. Other faces, endings or oxygen contents can give very different values."], "caution": "Some of these results are doubtful; see the notes after them.", "substrate": {"formula": "HfO2", "space_group": "P4_2/nmc", "lattice_lengths_A": [3.564, 3.564, 5.152], "face": "(001)", "cells_in_the_ending": 1, "outer_planes_before_relaxing": "O, Hf at 1.0 Å, O at 2.1 Å, O at 2.6 Å", "hse06_gap_eV": 6.3, "spin_orbit_coupling_included": true, "bare_ionisation_energy_eV": 9.08, "bare_electron_affinity_eV": 2.77}, "film": {"formula": "Y2C3", "space_group": "I-43d", "lattice_lengths_A": [8.221, 8.221, 8.221], "face": "(100)", "cells_in_the_ending": 1, "outer_planes_before_relaxing": "Y₂C, Y₂C at 1.3 Å, C₄ at 1.7 Å, Y₂C at 2.1 Å", "bare_work_function_eV": 3.38}, "fit": "1 cell of Y₂C₃(100) on 5 of HfO₂(001), with [001] along [120], in 63.5 Å² and 165 atoms; the film is strained by −3.0% and −3.0% in the plane and +2.9% along its normal", "values": {"electron_barrier_eV": 0.85, "hole_barrier_eV": 5.46, "work_of_separation_J_per_m2": 2.15, "shortest_distance_across_A": 2.08, "interface_dipole_eV": -0.24}, "standard_errors": {}, "definitions": {"electron_barrier_eV": "The substrate's conduction edge less the Fermi level.", "hole_barrier_eV": "The Fermi level less the substrate's valence edge.", "work_of_separation_J_per_m2": "The energy to part the interface into two relaxed slabs, with the film still strained.", "shortest_distance_across_A": "The shortest distance between an atom of the substrate and one of the film.", "interface_dipole_eV": "How far joining raises the film's levels against the substrate's, from where a common vacuum level puts them."}, "search": ["the learned potential PET-MAD, with D3's dispersion, relaxed 96 placings of 3 pairs of endings, and has a work of separation of 2.39 J/m² for this one", "HfO₂ ends, before relaxing and in one cell of its face, in O, Hf at 1.0 Å, O at 2.1 Å, O at 2.6 Å", "Y₂C₃ ends, before relaxing and in one cell of its face, in Y₂C, Y₂C at 1.3 Å, C₄ at 1.7 Å, Y₂C at 2.1 Å"], "other_endings": ["in the same DFT with Y₂C₃ ending in C₂, Y₂C at 0.4 Å, Y₂C at 1.7 Å, C₄ at 2.1 Å, which ranks 0.28 J/m² behind: electron barrier 1.46 eV, hole barrier 4.84 eV, dipole −0.83 eV and work of separation 1.79 J/m²", "in the same DFT with Y₂C₃ ending in C₄, Y₂C at 0.4 Å, Y₂C at 1.7 Å, C₄ at 2.1 Å, which ranks 0.59 J/m² behind: electron barrier 1.96 eV, hole barrier 4.34 eV, dipole −0.82 eV and work of separation 1.51 J/m²"], "bonding": "shortest distance across 2.08 Å (C–Hf, the film's atom first); contacts within 1.17 times their covalent radii and 0.7 Å of both atoms' shortest: C–Hf 1.6 per nm² at 2.08 Å, Y–O 15.7 per nm² at 2.29–2.57 Å", "structure": {"cell_A": [[3.564, 7.128, 0.0], [-7.128, 3.564, 0.0], [0.0, 0.0, 44.8]], "symbols": "O Hf O O Hf O O Hf O O Hf O O Hf O O Hf O O Hf O O Hf O O Hf O O Hf O O Hf O O Hf O O Hf O O Hf O O Hf O O Hf O O Hf O O Hf O O Hf O O Hf O O Hf O O Hf O O Hf O O Hf O O Hf O O Hf O O Hf O O Hf O O Hf O O Hf O O Hf O O Hf O O Hf O O Hf O O Hf O C C C C C Y Y Y Y C C C C C C Y Y Y Y C C C C C C Y Y Y Y C C C C C C Y Y Y Y C C C C C C Y Y Y Y C C C C C C Y Y Y Y C", "substrate_atoms": 105, "positions_from_the_learned_potential_A": [[-1.81, 3.57, 6.96], [-1.8, 5.35, 7.9], [-3.59, 5.36, 8.84], [-1.8, 3.57, 9.57], [-3.59, 3.56, 10.54], [-3.57, 5.35, 11.54], [-1.78, 3.56, 12.14], [-1.78, 5.35, 13.15], [-3.56, 5.35, 14.19], [-1.78, 3.56, 14.69], [-3.56, 3.56, 15.73], [-3.56, 5.35, 16.77], [-1.78, 3.56, 17.27], [-1.78, 5.35, 18.3], [-3.56, 5.38, 19.39], [-1.79, 3.6, 19.92], [-3.58, 3.55, 20.89], [-3.66, 5.36, 21.93], [-1.92, 3.55, 22.61], [-1.95, 5.35, 23.41], [-3.65, 5.36, 24.59], [-1.81, 7.14, 6.96], [-1.8, 8.92, 7.9], [-3.59, 8.92, 8.84], [-1.8, 7.14, 9.57], [-3.59, 7.13, 10.54], [-3.57, 8.91, 11.54], [-1.78, 7.13, 12.14], [-1.78, 8.91, 13.15], [-3.56, 8.91, 14.19], [-1.78, 7.13, 14.69], [-3.56, 7.13, 15.73], [-3.56, 8.91, 16.77], [-1.78, 7.13, 17.27], [-1.78, 8.91, 18.3], [-3.57, 8.92, 19.42], [-1.78, 7.17, 19.85], [-3.53, 7.15, 20.85], [-3.63, 8.91, 22.04], [-1.9, 7.07, 22.4], [-1.86, 8.91, 23.2], [2.26, 4.84, 25.31], [-5.37, 3.57, 6.96], [-5.37, 5.35, 7.9], [-0.02, 1.79, 8.84], [-5.37, 3.57, 9.57], [3.54, 7.13, 10.54], [-0.0, 1.78, 11.54], [-5.34, 3.56, 12.14], [-5.35, 5.35, 13.15], [0.0, 1.78, 14.19], [-5.35, 3.56, 14.69], [0.0, 0.0, 15.73], [0.0, 1.78, 16.77], [-5.35, 3.56, 17.27], [-5.35, 5.35, 18.3], [-0.0, 1.8, 19.39], [-5.35, 3.57, 19.86], [-0.03, 0.02, 20.86], [-0.07, 1.81, 21.94], [-5.41, 3.64, 22.4], [-5.35, 5.37, 23.4], [0.13, 1.55, 24.51], [1.76, 3.57, 6.96], [1.76, 5.35, 7.9], [-0.02, 5.36, 8.84], [1.76, 3.57, 9.57], [-0.02, 3.56, 10.54], [-0.0, 5.35, 11.54], [-5.34, 7.13, 12.14], [1.78, 5.35, 13.15], [-0.0, 5.35, 14.19], [1.78, 3.56, 14.69], [0.0, 3.56, 15.73], [-0.0, 5.35, 16.77], [1.78, 3.56, 17.27], [1.78, 5.35, 18.3], [0.0, 5.38, 19.39], [1.77, 3.59, 19.91], [0.01, 3.58, 20.88], [-0.11, 5.35, 21.94], [1.66, 3.6, 22.6], [1.48, 5.46, 23.5], [-0.29, 5.58, 24.52], [1.76, 7.14, 6.96], [-1.8, 1.79, 7.9], [-0.02, 8.92, 8.84], [1.76, 7.14, 9.57], [-0.02, 7.13, 10.54], [-0.0, 8.91, 11.54], [1.78, 7.13, 12.14], [-1.78, 1.78, 13.15], [-3.56, 1.78, 14.19], [1.78, 7.13, 14.69], [0.0, 7.13, 15.73], [-3.56, 1.78, 16.77], [1.78, 7.13, 17.27], [-1.78, 1.78, 18.3], [-3.56, 1.81, 19.42], [1.78, 7.15, 19.81], [0.03, 7.13, 20.84], [-0.08, 8.9, 22.05], [1.72, 7.13, 22.32], [-1.65, 1.69, 23.5], [-2.41, 2.31, 25.33], [-3.15, 2.72, 37.39], [-4.24, 7.58, 37.29], [-4.32, 2.84, 37.84], [-3.07, 7.35, 37.7], [1.6, 6.94, 37.3], [-0.7, 7.58, 37.21], [-3.13, 9.87, 37.29], [-1.19, 2.27, 36.06], [1.01, 4.7, 35.86], [1.81, 7.0, 36.01], [-1.13, 5.89, 35.34], [-6.11, 4.77, 36.18], [-1.49, 4.65, 35.65], [-5.73, 5.75, 35.43], [-2.01, 8.98, 35.25], [-3.26, 6.91, 35.04], [-4.04, 3.76, 35.21], [3.28, 6.78, 33.93], [0.08, 7.44, 33.88], [-1.82, 8.99, 33.91], [-4.77, 8.2, 33.25], [-2.46, 2.47, 33.17], [1.19, 5.24, 33.49], [-1.35, 1.89, 33.59], [-3.63, 5.33, 33.1], [1.18, 2.54, 32.92], [-1.32, 4.62, 33.01], [-2.9, 7.65, 31.86], [-4.39, 3.03, 31.86], [-3.66, 5.34, 31.74], [-6.54, 4.16, 31.65], [-0.76, 6.5, 31.66], [-3.5, 10.13, 31.28], [-0.24, 7.66, 31.27], [-0.04, 3.53, 30.91], [-1.51, 1.57, 30.85], [1.35, 5.53, 30.92], [-2.06, 4.99, 29.74], [-5.19, 5.73, 29.74], [-0.03, 3.64, 29.56], [-3.03, 2.94, 28.76], [-4.23, 7.81, 28.77], [-4.15, 3.41, 29.32], [-3.14, 7.31, 29.34], [1.75, 7.26, 28.87], [-0.62, 7.91, 28.8], [-3.1, 9.96, 28.81], [-1.17, 2.34, 27.51], [1.0, 4.79, 27.55], [1.71, 7.13, 27.51], [-1.22, 5.96, 27.51], [-6.07, 4.77, 27.51], [-1.82, 4.92, 27.01], [-5.47, 5.81, 27.01], [-1.85, 8.92, 26.7], [-3.38, 7.03, 26.45], [-3.9, 3.69, 26.45], [-3.72, 10.35, 25.74], [0.01, 7.48, 25.74], [-1.85, 8.91, 25.27]], "relaxed_positions_A": [[-1.81, 3.57, 6.96], [-1.8, 5.35, 7.9], [-3.59, 5.36, 8.84], [-1.8, 3.57, 9.57], [-3.59, 3.56, 10.54], [-3.57, 5.35, 11.54], [-1.78, 3.56, 12.14], [-1.78, 5.35, 13.15], [-3.56, 5.35, 14.19], [-1.78, 3.56, 14.69], [-3.56, 3.56, 15.73], [-3.56, 5.35, 16.77], [-1.78, 3.56, 17.27], [-1.78, 5.35, 18.3], [-3.57, 5.36, 19.33], [-1.78, 3.58, 19.9], [-3.58, 3.55, 20.9], [-3.62, 5.36, 21.88], [-1.88, 3.53, 22.58], [-1.94, 5.34, 23.42], [-3.63, 5.36, 24.58], [-1.81, 7.14, 6.96], [-1.8, 8.92, 7.9], [-3.59, 8.92, 8.84], [-1.8, 7.14, 9.57], [-3.59, 7.13, 10.54], [-3.57, 8.91, 11.54], [-1.78, 7.13, 12.14], [-1.78, 8.91, 13.15], [-3.56, 8.91, 14.19], [-1.78, 7.13, 14.69], [-3.56, 7.13, 15.73], [-3.56, 8.91, 16.77], [-1.78, 7.13, 17.27], [-1.78, 8.91, 18.3], [-3.57, 8.9, 19.36], [-1.78, 7.16, 19.85], [-3.55, 7.16, 20.89], [-3.55, 8.93, 21.98], [-1.88, 7.06, 22.41], [-1.81, 8.91, 23.22], [2.24, 4.84, 25.33], [-5.37, 3.57, 6.96], [-5.37, 5.35, 7.9], [-0.02, 1.79, 8.84], [-5.37, 3.57, 9.57], [3.54, 7.13, 10.54], [-0.0, 1.78, 11.54], [-5.34, 3.56, 12.14], [-5.35, 5.35, 13.15], [0.0, 1.78, 14.19], [-5.35, 3.56, 14.69], [0.0, 0.0, 15.73], [0.0, 1.78, 16.77], [-5.35, 3.56, 17.27], [-5.35, 5.35, 18.3], [-0.0, 1.79, 19.34], [-5.35, 3.55, 19.85], [-0.05, 0.01, 20.88], [-0.01, 1.8, 21.9], [-5.34, 3.64, 22.41], [-5.32, 5.37, 23.41], [0.17, 1.57, 24.5], [1.76, 3.57, 6.96], [1.76, 5.35, 7.9], [-0.02, 5.36, 8.84], [1.76, 3.57, 9.57], [-0.02, 3.56, 10.54], [-0.0, 5.35, 11.54], [-5.34, 7.13, 12.14], [1.78, 5.35, 13.15], [0.0, 5.35, 14.19], [1.78, 3.56, 14.69], [0.0, 3.56, 15.73], [0.0, 5.35, 16.77], [1.78, 3.56, 17.27], [1.78, 5.35, 18.3], [0.0, 5.36, 19.34], [1.77, 3.57, 19.9], [0.0, 3.57, 20.91], [-0.09, 5.35, 21.91], [1.72, 3.62, 22.58], [1.47, 5.48, 23.56], [-0.29, 5.53, 24.52], [1.76, 7.14, 6.96], [-1.8, 1.79, 7.9], [-0.02, 8.92, 8.84], [1.76, 7.14, 9.57], [-0.02, 7.13, 10.54], [-0.0, 8.91, 11.54], [1.78, 7.13, 12.14], [-1.78, 1.78, 13.15], [-3.56, 1.78, 14.19], [1.78, 7.13, 14.69], [0.0, 7.13, 15.73], [-3.56, 1.78, 16.77], [1.78, 7.13, 17.27], [-1.78, 1.78, 18.3], [-3.56, 1.8, 19.36], [1.78, 7.13, 19.77], [0.04, 7.12, 20.87], [-0.07, 8.89, 21.97], [1.76, 7.12, 22.25], [-1.61, 1.66, 23.55], [-2.34, 2.3, 25.35], [-3.14, 2.73, 37.42], [-4.23, 7.58, 37.32], [-4.31, 2.85, 37.87], [-3.07, 7.35, 37.73], [1.6, 6.95, 37.33], [-0.7, 7.59, 37.24], [-3.12, 9.88, 37.32], [-1.18, 2.27, 36.09], [1.01, 4.71, 35.88], [1.82, 7.01, 36.04], [-1.12, 5.9, 35.37], [-6.11, 4.77, 36.21], [-1.48, 4.66, 35.68], [-5.73, 5.76, 35.45], [-2.0, 8.99, 35.28], [-3.25, 6.92, 35.07], [-4.03, 3.77, 35.24], [3.29, 6.79, 33.96], [0.09, 7.44, 33.9], [-1.81, 9.0, 33.93], [-4.77, 8.2, 33.28], [-2.46, 2.48, 33.19], [1.19, 5.25, 33.51], [-1.35, 1.9, 33.62], [-3.62, 5.34, 33.13], [1.19, 2.54, 32.95], [-1.32, 4.63, 33.04], [-2.89, 7.65, 31.88], [-4.39, 3.04, 31.89], [-3.65, 5.35, 31.77], [-6.53, 4.17, 31.67], [-0.75, 6.51, 31.69], [-3.49, 10.14, 31.31], [-0.23, 7.67, 31.3], [-0.04, 3.54, 30.94], [-1.49, 1.59, 30.91], [1.35, 5.54, 30.92], [-2.06, 4.98, 29.75], [-5.19, 5.75, 29.74], [-0.04, 3.63, 29.58], [-3.04, 2.92, 28.79], [-4.21, 7.81, 28.82], [-4.14, 3.41, 29.35], [-3.09, 7.29, 29.34], [1.74, 7.2, 28.92], [-0.59, 7.9, 28.83], [-3.1, 9.95, 28.85], [-1.14, 2.35, 27.52], [1.02, 4.8, 27.56], [1.72, 7.13, 27.55], [-1.18, 5.96, 27.49], [-6.08, 4.75, 27.49], [-1.79, 4.91, 27.02], [-5.44, 5.79, 27.03], [-1.83, 8.91, 26.72], [-3.36, 7.04, 26.5], [-3.9, 3.68, 26.48], [-3.72, 10.33, 25.77], [0.04, 7.5, 25.77], [-1.84, 8.92, 25.3]], "largest_force_eV_per_A": 0.064}, "notes_on_the_results": {"known_limit": "The crystals have begun to react or mix, which the values include, where atoms have lost at least half of their shortest bonds to their own crystal and are bonded to the other: 2 O of HfO₂ (from Hf to Y). Against measurements of liquid metals on crystals with a gap, this method's works of separation did worse than predicting no change. They are those of ideal, clean faces, and can be many times the measured ones, above all on diamond, SiC and nitrides. Where a line on other endings gives only their values, their warnings weren't printed. Such an ending may have a field, charge in its bands, next to no gap or rearranged atoms, as about half of those in a test of junctions did.", "warnings": ["The interface has rearranged, moving an atom of O in HfO₂ by 1.6 Å. The work includes that, and another search could end elsewhere."]}, "run_times": ["structure search with the learned potential PET-MAD and D3 (165 atoms): 646 s on 16 vCPUs (AMD EPYC).", "r²SCAN+rVV10 potentials and edges of a bulk crystal in our DFT code (6 atoms): 4 s on 16 vCPUs (AMD EPYC).", "HSE06 band edges of a bulk crystal in our DFT code (6 atoms): 7 s on 16 vCPUs (AMD EPYC).", "r²SCAN+rVV10 relaxation of a slab in our DFT code, 8 runs (60 to 165 atoms): 43 to 1,000 s each on 16 vCPUs (AMD EPYC, Intel Xeon).", "r²SCAN+rVV10 single point of a slab in our DFT code, 7 runs (60 to 165 atoms): 27 to 541 s each on 16 vCPUs (AMD EPYC, Intel Xeon)."]}